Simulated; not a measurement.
{"formula": "Ag2SiTe3", "space_group": "P2_1/c", "property": "surface energy and band edges", "of": {"face": "(1 0 -1)", "termination": "AgTe (out of AgSiTe), with Te at 0.44 Å, Te at 1.05 Å, Si (out of AgSiTe) at 1.22 Å and Ag at 2.35 Å beneath it as cut"}, "method": {"name": "r²SCAN+rVV10 on a slab", "program": "dft"}, "notes": ["The cut isn't flat, but goes round some atoms.", "The slab is bare and stoichiometric. A learned potential (PET-OMat) chose its cut and starting positions, from which r²SCAN+rVV10 relaxed it, with its middle held.", "The values leave out spin–orbit coupling.", "The remaining notes are on the crystal's structure and ground state.", "r²SCAN+rVV10 puts Cu's and Ag's filled d levels too high, so such a compound's gap is typically 0.6 to 1.1 eV too narrow, and can close."], "caution": "Some of these results are doubtful; see the notes after them.", "values": {"surface_energy_J_per_m2": null, "ionisation_energy_eV": null, "electron_affinity_eV": null}, "structure": {"cell": {"a": 7.189, "b": 7.322, "c": 14.756, "beta": 117.59}, "sites": [["Ag", "4e", 0.0135, 0.1513, 0.3485], ["Ag", "4e", 0.2556, 0.5444, 0.763], ["Si", "4e", 0.3373, 0.6533, 0.5019], ["Te", "4e", 0.0153, 0.7381, 0.8479], ["Te", "4e", 0.3362, 0.1955, 0.0232], ["Te", "4e", 0.3885, 0.6933, 0.1614]], "relaxed_in": "r²SCAN+rVV10", "starting_structure": "a guess, made by putting other elements into another crystal's structure, and relaxing or resizing it with learned potentials", "slab": {"atoms": 72, "thickness_A": 21.6, "surface_cell": {"a": 7.32, "b": 13.08, "gamma": 90.0}}}, "ground_state": {"method": "r²SCAN+rVV10", "program": "dft", "energy_above_hull_meV_per_atom": 15, "magnetic_order": "none"}, "notes_on_the_results": {"notes": ["More than 3.5 Å below the face, neighbouring atoms move 0.5 Å against each other as the slab relaxes, so it may no longer be a piece of this crystal. So its figures are unreliable, and none is given as a value.", "The cut breaks 10.4 Ag–Te (2.84 to 2.92 Å) bonds per nm², besides 2.1 Ag–Ag (2.91 Å) contacts, for the two new faces together."], "on_the_method": {"known_error": "None applies, since it gives no value."}}, "run_times": {"this_property": ["The learned potential PET-OMat, first guess at the structure, which DFT may not use (24 atoms): 8 s on 4 vCPUs (AMD EPYC).", "The learned potential PET-OMat, screening and relaxations of candidate slabs, 3 runs (at most 128 atoms): from 66 s (1 face) to 11 min (15 faces) on 16 vCPUs, summing to 14 min.", "r²SCAN+rVV10 relaxation in a fixed cell, 10 runs (cell with vacuum): from 32 s (24 atoms, 16 k-points, 5 steps) to 6.2 min (72 atoms, 8 k-points, 11 steps) on 16 vCPUs, summing to 23 min.", "r²SCAN+rVV10 single point, 16 runs: from 9 s (24 atoms, 9 k-points, cell with vacuum) to 75 s (48 atoms, 12 k-points, cell with vacuum) on 16 vCPUs, summing to 10 min.", "r²SCAN+rVV10 single point with band energies, 7 runs: from 11 s (24 atoms, 24 k-points, bands at 1 k-point) to 4.7 min (72 atoms, 12 k-points, bands at 17 k-points, cell with vacuum) on 16 vCPUs, summing to 12 min.", "HSE06 single point with band energies (24 atoms, 18 k-points, bands at 5 k-points): 72 s on 32 vCPUs (Intel Xeon).", "HSE06 single point (24 atoms, 18 k-points): 39 s on 32 vCPUs (AMD EPYC).", "HSE06 single point, 3 runs (cell with vacuum): from 78 s (24 atoms, 9 k-points) to 6.9 min (48 atoms, 6 k-points) on 16 vCPUs, summing to 11 min.", "Together these used 20 vCPU-hours.", "These runs were for 5 cuts of its faces together."]}}